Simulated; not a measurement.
{"formula": "SrP15", "space_group": "P-1", "property": "plasma frequency and Fermi velocity", "method": {"name": "r²SCAN+rVV10", "program": "The DFT code and BoltzTraP2 26.3.1", "known_error": "In our tests on 28 metals, its plasma frequencies missed the measured ones by 13% in the median and were mostly too high, most of all in the magnets Fe and FeSn, at 1.7 and 2.6 times the measured."}, "notes": ["BoltzTraP2 interpolated the bands from 456 irreducible k-points. The sums over the Fermi surface are at 300 K, without spin–orbit coupling. The plasma frequency is Drude's, unscreened. All electrons are taken to have one mean free path λ, which isn't calculated. Correlations that make electrons heavier are left out."], "structure": {"cell": {"a": 6.963, "b": 9.102, "c": 11.438, "alpha": 91.38, "beta": 101.1, "gamma": 106.98}, "sites": [["Sr", "2i", 0.2076, 0.2133, 0.4961], ["P", "2i", 0.0044, 0.3485, 0.9123], ["P", "2i", 0.0325, 0.8923, 0.1502], ["P", "2i", 0.0416, 0.4381, 0.3343], ["P", "2i", 0.0869, 0.7656, 0.7945], ["P", "2i", 0.1257, 0.9017, 0.3437], ["P", "2i", 0.2319, 0.5812, 0.2228], ["P", "2i", 0.2555, 0.4922, 0.6722], ["P", "2i", 0.2696, 0.8766, 0.667], ["P", "2i", 0.3216, 0.983, 0.086], ["P", "2i", 0.3039, 0.4584, 0.87], ["P", "2i", 0.3333, 0.6927, 0.9383], ["P", "2i", 0.366, 0.7934, 0.3471], ["P", "2i", 0.384, 0.23, 0.1303], ["P", "2i", 0.4458, 0.0907, 0.7794], ["P", "2i", 0.4787, 0.7163, 0.6717]], "relaxed_in": "r²SCAN+rVV10", "starting_structure": "a guess, made by putting other elements into another crystal's structure, and relaxing or resizing it with learned potentials"}, "values": {"plasma_frequency_eV": 1.19, "rms_fermi_velocity_1e5_m_per_s": 1.86, "resistivity_times_mean_free_path_1e-16_ohm_m2": 73.3, "lowest_plasma_frequency_eV": 0.97, "highest_plasma_frequency_eV": 1.44, "resistivity_times_mean_free_path_along_best_axis_1e-16_ohm_m2": 57.4, "resistivity_times_mean_free_path_along_worst_axis_1e-16_ohm_m2": 99.3}, "ground_state": {"method": "r²SCAN+rVV10", "program": "dft", "energy_above_hull_meV_per_atom": 38, "magnetic_order": "none"}, "notes_on_the_results": {"notes": ["The plasma frequency is 1.44 eV at 5° from the normal to the bc plane, 1.13 at 12° from b and 0.97 at 10° from c, with a root mean square of 1.19. On their own k-mesh, these sums have 0.33 states per eV and atom at the Fermi level.", "The resistivity times λ is 57.4 × 10⁻¹⁶ Ω m² at 17° from the normal to the bc plane, 74.3 at 18° from b and 99.3 at 5° from c, with a harmonic mean of 73.3.", "The remaining notes are on the crystal's structure and ground state.", "The ground state's Fermi level lies about 0.7 eV above a gap of about 0.8 eV, with 2 electrons between them for every 32 atoms."]}, "run_times": {"this_property": ["r²SCAN+rVV10 single point with band energies, 5 runs (32 atoms, 72 k-points): from 30 s (bands at 71 k-points) to 75 s (bands at 456 k-points) on 16 vCPUs (AMD EPYC), summing to 4.7 min.", "BoltzTraP2, band interpolation and Boltzmann transport, 3 runs (32 atoms, 5 bands): from 2 s (182 irreducible k-points) to 3 s (456 irreducible k-points) on 4 vCPUs (AMD EPYC), summing to 8 s.", "Together these used 75 vCPU-minutes."]}}